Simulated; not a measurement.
{"material": "P-43m Cu₃VS₄(100) on Immm Rb₂PtS₂(001)", "family": "junctions of semiconductors and insulators", "design": {"substrate": "Rb2PtS2", "film": "Cu3VS4", "fit": 1}, "method": "One abrupt interface between two stoichiometric slabs in vacuum, at 0 K, with the film strained to the substrate. Indices are on the axes of each space group's standard setting. Each crystal was relaxed beforehand in r²SCAN+rVV10 in VASP. The learned potential PET-MAD ranked its faces and endings, and with D3 chose the arrangement, and but for magnetic metals and some other magnets set the film's thinning and inner displacements and each slab's far face, which DFT holds as they are. r²SCAN+rVV10 in our DFT code (PAW, 480 eV, dipole correction) relaxed up to 6 Å on each side of the interface, and the same atoms of each slab alone, for up to three pairs of endings. The values are those of the pair with the highest work of separation less the cost of its two cuts, which is the potential's less what the bare slabs gain in DFT. That pair's bare film is then compared, by its shape, with a table, made once beforehand, of the substrates that this library's calculations relaxed for the same cut of its face. Here the most like of them lies clearly above the lowest in a cell that tiles this one, of those with no more paired anions. So the film is also started from that lowest slab, strained to fit, and relaxed and run in the same way as the search's. It ends 0.26 J/m² lower, so the work of separation, the film's bare levels and the dipole are that film's. The field that carries the film's band edges to the interface in the joined cell is still fitted with the search's own film. Band edges are those of the unstrained bulk crystals in HSE06, plus any spin–orbit shift, lined up by the atoms' potentials in each slab's middle, and followed to the interface along any field there. The spin–orbit shifts of Rb₂PtS₂ and Cu₃VS₄ are from r²SCAN in VASP.", "check_against_measurements": {"summary": "The valence offsets were compared with published measurements on 103 pairs, whatever face was measured, and the conduction offsets on 40, many of them derived from measured gaps. They were 0.91 and 0.93 eV off (root mean square). Half of the valence offsets were within 0.38 eV, but 19 missed by over 1 eV, and the worst by 3.9 eV. Sorted afterwards, those with a face that is said to be made neutral by a partly filled plane, or with a warning of a field, did no better than predicting no change, and those with a gap of over 6 eV were about 1.2 eV off. The work and the dipole are unchecked. About a fifth of the library was added after this comparison: most of its magnets, ordered alloys and semimetals, every crystal of over 24 atoms, and those with Pr, Nd or a noble gas.", "properties": {"valence offset": {"bar": "missed, with a mean error in a change of 0.92 eV, against a bar of 0.35 and 1.76 for predicting no change", "least_change_taken_as_resolved": "0.95 eV"}, "conduction offset": {"bar": "missed, with a mean error in a change of 0.70 eV, against a bar of 0.35 and 1.42 for predicting no change", "least_change_taken_as_resolved": "0.95 eV"}}}, "known_limit": "Our DFT code often warns that a k-mesh, which is shifted off Γ, lacks the crystal's symmetry. For 107 bulk crystals with that warning, the HSE06 gaps were within 0.1 eV of VASP's. Its effect on the slabs is untested.", "warnings": ["Nothing tests how far the two crystals would react in time, or whether this interface could be grown. Other faces, endings or oxygen contents can give very different values."], "caution": "Some of these results are doubtful; see the notes after them.", "substrate": {"formula": "Rb2PtS2", "space_group": "Immm", "lattice_lengths_A": [3.641, 7.262, 9.792], "face": "(001)", "cells_in_the_ending": 1, "outer_planes_before_relaxing": "Rb, PtS₂ at 1.9 Å", "on_the_relaxed_bare_face": "each element's outermost atom lies at a depth of 0.0 Å for Rb, 1.7 Å for Pt and 1.7 Å for S", "hse06_gap_eV": 2.41, "r2scan_rvv10_gap_without_spin_orbit_coupling_eV": 1.5, "spin_orbit_coupling_included": true, "bare_ionisation_energy_eV": 2.22, "bare_electron_affinity_eV": -0.18}, "film": {"formula": "Cu3VS4", "space_group": "P-43m", "lattice_lengths_A": [5.342, 5.342, 5.342], "face": "(100)", "cells_in_the_ending": 2, "outer_planes_before_relaxing": "Cu, S₄ at 1.4 Å, Cu₄V₂ at 2.7 Å", "on_the_relaxed_bare_face": "each element's outermost atom lies at a depth of 0.0 Å for S, 1.2 Å for Cu and 1.3 Å for V", "note": "The lattice lengths are the unstrained crystal's, and the bare levels the strained film's.", "hse06_gap_eV": 2.0, "r2scan_rvv10_gap_without_spin_orbit_coupling_eV": 1.19, "spin_orbit_coupling_included": true, "bare_ionisation_energy_eV": 6.44, "bare_electron_affinity_eV": 4.44}, "fit": "2 cells of Cu₃VS₄(100) on 2 of Rb₂PtS₂(001), with [011] along [010], in 52.9 Å² and 130 atoms; the film is strained by −3.6% and −3.9% in the plane and +1.7% along its normal", "values": {"valence_offset_eV": -0.85, "conduction_offset_eV": -1.26, "work_of_separation_J_per_m2": 0.9, "shortest_distance_across_A": 2.24, "interface_dipole_eV": 3.37, "alignment": "staggered (type II), with the lower conduction edge in Cu₃VS₄ and the higher valence edge in Rb₂PtS₂"}, "standard_errors": {}, "definitions": {"valence_offset_eV": "The film's valence edge less the substrate's.", "conduction_offset_eV": "The film's conduction edge less the substrate's.", "work_of_separation_J_per_m2": "The energy to part the interface into two relaxed slabs, with the film still strained.", "shortest_distance_across_A": "The shortest distance between an atom of the substrate and one of the film.", "interface_dipole_eV": "How far joining raises the film's levels against the substrate's, from where a common vacuum level puts them."}, "search": ["the learned potential PET-MAD, with D3's dispersion, relaxed 32 placings, and has a work of separation of 1.22 J/m² for this one, against its own bare slabs", "Rb₂PtS₂ ends, before relaxing and in one cell of its face, in Rb, PtS₂ at 1.9 Å", "Cu₃VS₄(100) is made neutral by a partly filled outer plane, and ends, before relaxing and in 2 cells of its face, in Cu, S₄ at 1.4 Å, Cu₄V₂ at 2.7 Å"], "other_endings": [], "bonding": "shortest distance across 2.24 Å (Cu–S, the film's atom first); contacts within 1.17 times their covalent radii and 0.7 Å of both atoms' shortest: Cu–S 1.9 per nm² at 2.24 Å, S–Rb 15.1 per nm² at 3.28–3.49 Å, Cu–Rb 7.6 per nm² at 3.91–3.94 Å, V–Rb 3.8 per nm² at 3.92 Å", "structure": {"cell_A": [[0.0, 7.262, 0.0], [-7.283, 0.0, 0.0], [0.0, 0.0, 64.0]], "symbols": "Rb Pt S S Rb Rb Pt S S Rb Rb Pt S S Rb Rb Pt S S Rb Rb Pt S S Rb Rb Pt S S Rb Rb Pt S S Rb Rb Pt S S Rb Rb Pt S S Rb Rb Pt S S Rb Cu S S S S Cu Cu V Cu Cu V S S S S Cu Cu S S S S Cu Cu V Cu Cu V S S S S Cu Cu S S S S Cu Cu V Cu Cu V S S S S Cu Cu S S S S Cu Cu V Cu Cu V S S S S Cu Cu S S S S Cu Cu V Cu Cu V S S S S Cu", "substrate_atoms": 50, "positions_from_the_learned_potential_A": [[-1.82, 3.63, 6.65], [-1.83, 0.0, 8.31], [-3.65, 1.52, 8.31], [-3.65, 5.74, 8.31], [-1.83, 3.63, 10.27], [-3.64, 7.26, 11.35], [-3.64, 3.63, 13.25], [-1.82, 5.16, 13.25], [-1.82, 2.1, 13.25], [-3.64, 0.0, 15.12], [-1.82, 3.63, 16.26], [-1.82, 0.0, 18.14], [-3.64, 1.53, 18.14], [-3.64, 5.74, 18.14], [-1.82, 3.63, 20.02], [-3.64, 0.0, 21.16], [-3.64, 3.63, 23.04], [-1.82, 5.16, 23.04], [-1.82, 2.1, 23.04], [-3.63, 7.23, 24.89], [-1.81, 3.69, 26.09], [-1.83, 7.26, 27.97], [-3.64, 1.48, 27.72], [-3.64, 5.74, 28.01], [-1.86, 3.35, 29.75], [-5.46, 3.63, 6.65], [-5.47, 0.0, 8.31], [-0.0, 1.52, 8.31], [-0.01, 5.74, 8.31], [-5.47, 3.63, 10.27], [-7.28, 7.26, 11.35], [0.0, 3.63, 13.25], [-5.46, 5.16, 13.25], [-5.46, 2.1, 13.25], [0.0, 0.0, 15.12], [-5.46, 3.63, 16.26], [-5.46, 0.0, 18.14], [0.0, 1.53, 18.14], [0.0, 5.74, 18.14], [-5.46, 3.63, 20.02], [0.0, 0.0, 21.16], [0.0, 3.63, 23.04], [-5.46, 5.16, 23.04], [-5.46, 2.1, 23.04], [-0.0, 0.0, 24.91], [-5.46, 3.69, 26.09], [-5.46, 7.26, 27.97], [-0.0, 1.51, 27.75], [-0.0, 5.79, 28.28], [-5.43, 3.34, 29.75], [-3.65, 3.14, 57.35], [-1.84, 3.14, 56.19], [-5.46, 3.14, 56.19], [-5.57, 6.77, 56.24], [-1.73, 6.77, 56.24], [-1.86, 1.29, 54.89], [-1.85, 4.99, 54.89], [-3.65, 3.14, 54.83], [-5.44, 4.99, 54.89], [-5.45, 1.29, 54.89], [-0.01, 6.77, 54.93], [-3.65, 4.91, 53.55], [-3.65, 1.36, 53.55], [-0.01, 1.28, 53.59], [-0.01, 4.99, 53.6], [-3.65, 3.14, 52.15], [-0.0, 6.77, 52.19], [-1.87, 3.13, 50.77], [-5.42, 3.13, 50.77], [-5.52, 6.77, 50.77], [-1.78, 6.77, 50.77], [-1.83, 1.32, 49.46], [-1.82, 4.95, 49.45], [-3.65, 3.14, 49.46], [-5.47, 4.95, 49.46], [-5.46, 1.32, 49.45], [-0.01, 6.77, 49.46], [-3.65, 4.91, 48.15], [-3.65, 1.36, 48.14], [-0.01, 1.28, 48.15], [-0.0, 4.99, 48.14], [-3.65, 3.14, 46.74], [-0.01, 6.77, 46.74], [-1.87, 3.13, 45.34], [-5.42, 3.13, 45.34], [-5.52, 6.77, 45.34], [-1.78, 6.77, 45.34], [-1.83, 1.32, 44.02], [-1.82, 4.95, 44.02], [-3.65, 3.14, 44.02], [-5.47, 4.95, 44.02], [-5.46, 1.32, 44.02], [-0.01, 6.77, 44.02], [-3.65, 4.91, 42.71], [-3.65, 1.36, 42.71], [-0.01, 1.28, 42.71], [-0.0, 4.99, 42.71], [-3.65, 3.14, 41.31], [-0.01, 6.77, 41.31], [-1.87, 3.13, 39.91], [-5.42, 3.13, 39.91], [-5.52, 6.77, 39.91], [-1.78, 6.77, 39.91], [-1.83, 1.32, 38.59], [-1.82, 4.95, 38.59], [-3.65, 3.14, 38.59], [-5.47, 4.95, 38.59], [-5.46, 1.32, 38.59], [-0.01, 6.77, 38.59], [-3.65, 4.91, 37.28], [-3.65, 1.36, 37.28], [-0.01, 1.28, 37.28], [-0.0, 4.99, 37.28], [-3.65, 3.13, 35.89], [-0.01, 6.78, 35.88], [-1.86, 3.1, 34.49], [-5.43, 3.1, 34.48], [-5.52, 6.82, 34.47], [-1.77, 6.82, 34.47], [-1.81, 1.33, 33.08], [-1.83, 4.96, 33.26], [-3.64, 3.14, 33.19], [-5.46, 4.96, 33.26], [-5.47, 1.32, 33.08], [-0.0, 6.77, 33.16], [-3.65, 4.94, 31.95], [-3.64, 1.46, 31.8], [-0.0, 1.21, 31.71], [-0.0, 4.95, 31.92], [-7.28, 6.65, 30.36]], "relaxed_positions_A": [[-1.82, 3.63, 6.65], [-1.83, 0.0, 8.31], [-3.65, 1.52, 8.31], [-3.65, 5.74, 8.31], [-1.83, 3.63, 10.27], [-3.64, 7.26, 11.35], [-3.64, 3.63, 13.25], [-1.82, 5.16, 13.25], [-1.82, 2.1, 13.25], [-3.64, 0.0, 15.12], [-1.82, 3.63, 16.26], [-1.82, 0.0, 18.14], [-3.64, 1.53, 18.14], [-3.64, 5.74, 18.14], [-1.82, 3.63, 20.02], [-3.64, 0.0, 21.16], [-3.64, 3.63, 23.04], [-1.82, 5.16, 23.04], [-1.82, 2.1, 23.04], [-3.64, 7.23, 24.88], [-1.82, 3.71, 26.06], [-1.83, 7.28, 27.95], [-3.64, 1.5, 27.68], [-3.64, 5.76, 28.03], [-1.85, 3.34, 29.72], [-5.46, 3.63, 6.65], [-5.47, 0.0, 8.31], [-0.0, 1.52, 8.31], [-0.01, 5.74, 8.31], [-5.47, 3.63, 10.27], [-7.28, 7.26, 11.35], [0.0, 3.63, 13.25], [-5.46, 5.16, 13.25], [-5.46, 2.1, 13.25], [0.0, 0.0, 15.12], [-5.46, 3.63, 16.26], [-5.46, 0.0, 18.14], [0.0, 1.53, 18.14], [0.0, 5.74, 18.14], [-5.46, 3.63, 20.02], [0.0, 0.0, 21.16], [0.0, 3.63, 23.04], [-5.46, 5.16, 23.04], [-5.46, 2.1, 23.04], [-0.0, 0.01, 24.91], [-5.46, 3.71, 26.06], [-5.46, 7.28, 27.95], [-0.0, 1.55, 27.74], [-0.0, 5.83, 28.32], [-5.43, 3.34, 29.72], [-3.65, 3.13, 57.38], [-1.83, 3.13, 56.22], [-5.46, 3.13, 56.22], [-5.57, 6.76, 56.27], [-1.73, 6.76, 56.26], [-1.85, 1.28, 54.92], [-1.85, 4.98, 54.92], [-3.65, 3.13, 54.86], [-5.44, 4.98, 54.92], [-5.44, 1.28, 54.92], [-0.01, 6.76, 54.96], [-3.65, 4.91, 53.58], [-3.65, 1.36, 53.58], [-0.01, 1.27, 53.62], [-0.0, 4.98, 53.62], [-3.64, 3.13, 52.18], [-0.0, 6.76, 52.21], [-1.87, 3.13, 50.8], [-5.42, 3.13, 50.8], [-5.51, 6.76, 50.8], [-1.78, 6.76, 50.8], [-1.82, 1.31, 49.48], [-1.82, 4.94, 49.48], [-3.64, 3.13, 49.48], [-5.47, 4.94, 49.48], [-5.46, 1.31, 49.48], [-0.0, 6.76, 49.48], [-3.64, 4.9, 48.17], [-3.64, 1.35, 48.17], [-0.0, 1.27, 48.17], [-0.0, 4.99, 48.17], [-3.64, 3.13, 46.77], [-0.0, 6.76, 46.77], [-1.87, 3.13, 45.37], [-5.42, 3.13, 45.37], [-5.51, 6.76, 45.37], [-1.78, 6.76, 45.37], [-1.82, 1.31, 44.05], [-1.82, 4.94, 44.05], [-3.64, 3.13, 44.05], [-5.47, 4.94, 44.05], [-5.46, 1.31, 44.05], [-0.0, 6.76, 44.05], [-3.64, 4.9, 42.74], [-3.64, 1.35, 42.74], [-0.0, 1.27, 42.74], [-0.0, 4.99, 42.74], [-3.64, 3.13, 41.34], [-0.0, 6.76, 41.34], [-1.87, 3.13, 39.94], [-5.42, 3.13, 39.93], [-5.51, 6.76, 39.94], [-1.78, 6.76, 39.93], [-1.82, 1.31, 38.62], [-1.82, 4.94, 38.62], [-3.64, 3.13, 38.62], [-5.47, 4.94, 38.62], [-5.46, 1.31, 38.62], [-0.0, 6.76, 38.62], [-3.64, 4.9, 37.31], [-3.64, 1.35, 37.31], [-0.0, 1.27, 37.31], [-0.0, 4.99, 37.31], [-3.64, 3.12, 35.91], [-0.0, 6.77, 35.9], [-1.86, 3.09, 34.51], [-5.43, 3.09, 34.51], [-5.52, 6.81, 34.5], [-1.77, 6.81, 34.5], [-1.81, 1.32, 33.1], [-1.84, 4.95, 33.28], [-3.64, 3.13, 33.2], [-5.45, 4.95, 33.28], [-5.48, 1.32, 33.1], [-0.0, 6.75, 33.18], [-3.64, 4.93, 31.96], [-3.64, 1.43, 31.83], [-0.0, 1.17, 31.73], [-0.0, 4.93, 31.96], [-7.28, 6.58, 30.43]], "largest_force_eV_per_A": 0.013}, "notes_on_the_results": {"warnings": ["In the slab of Cu₃VS₄, the elements' potentials have shifted from the bulk's by amounts that differ by 0.38 eV, and their mean places its edges.", "Cu₃VS₄'s bare levels, and so the dipole, are those of its partly filled plane, and may be far from a real surface's. So may the line-up, where the crystals hardly bond.", "Alone, the slab of Cu₃VS₄ has rearranged, moving an atom of Cu by 3.7 Å. Its bare levels are that slab's, and the work is measured against it.", "The joined cell is the search's own, and wasn't started again from the lower bare film, so it may not be the lowest. A lower one would have a higher work, and could have another line-up and dipole.", "The comparison with measurements had each search's own bare slabs and joined cell, so it doesn't test a work that is found this way."]}, "run_times": ["structure search with the learned potential PET-MAD and D3 (130 atoms): 200 s on 16 vCPUs (AMD EPYC).", "r²SCAN+rVV10 potentials and edges of a bulk crystal in our DFT code, 2 runs (5 to 8 atoms): 8 to 21 s each on 16 vCPUs (AMD EPYC, Intel Xeon).", "HSE06 band edges of a bulk crystal in our DFT code, 2 runs (5 to 8 atoms): 13 s each on 16 vCPUs (AMD EPYC).", "r²SCAN+rVV10 relaxation of a slab in our DFT code, 3 runs (50 to 130 atoms): 25 to 632 s each on 16 vCPUs (AMD EPYC, Intel Xeon).", "r²SCAN+rVV10 single point of a slab in our DFT code, 3 runs (50 to 130 atoms): 42 to 909 s each on 16 vCPUs (AMD EPYC, Intel Xeon).", "r²SCAN+rVV10 relaxation of the film that starts from the table's slab in our DFT code (80 atoms): 243 s on 16 vCPUs (Intel Xeon).", "r²SCAN+rVV10 single point of the film that starts from the table's slab in our DFT code (80 atoms): 136 s on 16 vCPUs (Intel Xeon).", "HSE06 band edges of Rb₂PtS₂, at listed points and over the zone, in our DFT code (5 atoms): 11 s on 16 vCPUs (AMD EPYC).", "HSE06 band edges of Cu₃VS₄, at listed points and over the zone, in our DFT code (8 atoms): 15 s on 16 vCPUs (Intel Xeon)."]}